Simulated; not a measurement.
{"material": "P3₁21 GeO₂(10-10) on C2/c BiO₂(100)", "family": "junctions of semiconductors and insulators", "design": {"substrate": "BiO2", "film": "GeO2 P3_121", "fit": 1}, "method": "One abrupt interface between two stoichiometric slabs in vacuum, at 0 K, with the film strained to the substrate. Indices are on the axes of each space group's standard setting. Each crystal was relaxed beforehand in r²SCAN+rVV10 in VASP. The learned potential PET-MAD ranked its faces and endings, and with D3 chose the arrangement, and but for magnetic metals and some other magnets set the film's thinning and inner displacements and each slab's far face, which DFT holds as they are. r²SCAN+rVV10 in our DFT code (PAW, 480 eV, dipole correction) relaxed up to 6 Å on each side of the interface, and the same atoms of each slab alone, for up to three pairs of endings. The values are those of the pair with the highest work of separation less the cost of its two cuts, which is the potential's less what the bare slabs gain in DFT. Band edges are those of the unstrained bulk crystals in HSE06, plus any spin–orbit shift from r²SCAN in VASP, lined up by the atoms' potentials in each slab's middle, and followed to the interface along any field there.", "check_against_measurements": {"summary": "The valence offsets were compared with published measurements on 103 pairs, whatever face was measured, and the conduction offsets on 40, many of them derived from measured gaps. They were 0.91 and 0.93 eV off (root mean square). Half of the valence offsets were within 0.38 eV, but 19 missed by over 1 eV, and the worst by 3.9 eV. Sorted afterwards, those with a face that is said to be made neutral by a partly filled plane, or with a warning of a field, did no better than predicting no change, and those with a gap of over 6 eV were about 1.2 eV off. The work and the dipole are unchecked. About a fifth of the library was added after this comparison: most of its magnets, ordered alloys and semimetals, every crystal of over 24 atoms, and those with Pr, Nd or a noble gas.", "properties": {"valence offset": {"bar": "missed, with a mean error in a change of 0.92 eV, against a bar of 0.35 and 1.76 for predicting no change", "least_change_taken_as_resolved": "0.95 eV"}, "conduction offset": {"bar": "missed, with a mean error in a change of 0.70 eV, against a bar of 0.35 and 1.42 for predicting no change", "least_change_taken_as_resolved": "0.95 eV"}}}, "known_limit": "Our DFT code often warns that a k-mesh, which is shifted off Γ, lacks the crystal's symmetry. For 107 bulk crystals with that warning, the HSE06 gaps were within 0.1 eV of VASP's. Its effect on the slabs is untested.", "warnings": ["Nothing tests how far the two crystals would react in time, or whether this interface could be grown. Other faces, endings or oxygen contents can give very different values."], "caution": "Some of these results are doubtful; see the notes after them.", "substrate": {"formula": "BiO2", "space_group": "C2/c", "lattice_lengths_A": [12.357, 5.165, 5.562], "face": "(100)", "cells_in_the_ending": 1, "outer_planes_before_relaxing": "Bi, O₂ at 1.1 Å, O₂ at 2.1 Å, Bi₂ at 2.9 Å (the cut goes through a plane of Bi₂, and leaves it partly filled, with Bi)", "on_the_relaxed_bare_face": "each element's outermost atom lies at a depth of 0.0 Å for Bi and 0.5 Å for O", "hse06_gap_eV": 2.31, "r2scan_rvv10_gap_without_spin_orbit_coupling_eV": 1.63, "spin_orbit_coupling_included": true, "bare_ionisation_energy_eV": 6.28, "bare_electron_affinity_eV": 3.97}, "film": {"formula": "GeO2", "space_group": "P3_121", "lattice_lengths_A": [4.927, 4.927, 5.651], "face": "(10-10)", "cells_in_the_ending": 1, "outer_planes_before_relaxing": "O, GeO at 0.5 Å, GeO at 1.2 Å, O at 1.6 Å", "on_the_relaxed_bare_face": "each element's outermost atom lies at a depth of 0.0 Å for O and 1.2 Å for Ge", "note": "The lattice lengths are the unstrained crystal's, and the bare levels the strained film's.", "hse06_gap_eV": 5.43, "r2scan_rvv10_gap_without_spin_orbit_coupling_eV": 4.14, "spin_orbit_coupling_included": true, "bare_ionisation_energy_eV": 9.8, "bare_electron_affinity_eV": 4.37}, "fit": "1 cell of GeO₂(10-10) on 1 of BiO₂(100), with [1-210] along [010], in 28.7 Å² and 93 atoms; the film is strained by +4.8% and −1.6% in the plane and −0.4% along its normal", "values": {"valence_offset_eV": -1.97, "conduction_offset_eV": 1.15, "work_of_separation_J_per_m2": 1.24, "shortest_distance_across_A": 1.74, "interface_dipole_eV": 1.55, "alignment": "straddling (type I), with the lower conduction edge in BiO₂ and the higher valence edge in BiO₂"}, "standard_errors": {}, "definitions": {"valence_offset_eV": "The film's valence edge less the substrate's.", "conduction_offset_eV": "The film's conduction edge less the substrate's.", "work_of_separation_J_per_m2": "The energy to part the interface into two relaxed slabs, with the film still strained.", "shortest_distance_across_A": "The shortest distance between an atom of the substrate and one of the film.", "interface_dipole_eV": "How far joining raises the film's levels against the substrate's, from where a common vacuum level puts them."}, "search": ["the learned potential PET-MAD, with D3's dispersion, relaxed 64 placings of 2 pairs of endings, and has a work of separation of 1.35 J/m² for this one", "BiO₂ ends, before relaxing and in one cell of its face, in Bi, O₂ at 1.1 Å, O₂ at 2.1 Å, Bi₂ at 2.9 Å (the cut goes through a plane of Bi₂, and leaves it partly filled, with Bi)", "GeO₂ ends, before relaxing and in one cell of its face, in O, GeO at 0.5 Å, GeO at 1.2 Å, O at 1.6 Å", "GeO₂ is chiral, and the search may have laid it in either hand"], "other_endings": ["in the same DFT with GeO₂ ending in O, Ge at 0.4 Å, O at 0.7 Å, O at 1.7 Å, which ranks 0.60 J/m² behind: valence offset −1.54 eV, conduction offset +1.58 eV, dipole +1.93 eV and work of separation 0.77 J/m², with a bare ionisation energy of 9.75 eV for GeO₂ and Ge–O nearest across (its joined cell's furthest atom, of O, moved 1.24 Å; less sure, for a rearranged joined cell, a rearranged bare slab and the start of a reaction or of mixing)"], "bonding": "shortest distance across 1.74 Å (Ge–O, the film's atom first); contacts within 1.17 times their covalent radii and 0.7 Å of both atoms' shortest: Ge–O 3.5 per nm² at 1.74 Å, O–Bi 3.5 per nm² at 2.03 Å", "structure": {"cell_A": [[5.165, 0.0, 0.0], [0.0, 5.562, 0.0], [0.0, 0.0, 57.6]], "symbols": "Bi O O O O Bi Bi O O O O Bi Bi O O O O Bi Bi O O O O Bi Bi O O O O Bi Bi O O O O Bi Bi O O O O Bi Bi O O O O Bi O Ge O O O Ge Ge O O O Ge O O O Ge Ge O O O Ge O O O Ge Ge O O O Ge O O O Ge Ge O O O Ge O O O Ge Ge O O", "substrate_atoms": 48, "positions_from_the_learned_potential_A": [[3.7, 1.94, 7.12], [4.63, 3.8, 7.59], [0.4, 1.13, 7.65], [3.01, 0.51, 8.73], [2.36, 3.05, 8.61], [3.93, 4.29, 9.44], [1.23, 1.48, 9.49], [4.84, 2.61, 10.38], [0.38, 5.33, 10.33], [3.03, 4.74, 11.25], [2.12, 1.96, 11.31], [1.36, 3.85, 12.39], [3.8, 1.07, 12.39], [2.14, 0.16, 13.48], [3.02, 2.94, 13.48], [0.33, 2.33, 14.46], [4.83, 5.12, 14.46], [1.29, 0.66, 15.32], [3.87, 3.44, 15.32], [2.25, 4.54, 16.18], [2.92, 1.76, 16.18], [0.44, 1.15, 17.15], [4.73, 3.93, 17.15], [3.95, 0.25, 18.25], [1.22, 3.03, 18.25], [4.73, 2.13, 19.34], [0.44, 4.91, 19.34], [2.92, 4.3, 20.32], [2.25, 1.52, 20.32], [3.87, 2.62, 21.18], [1.29, 5.4, 21.18], [4.83, 0.94, 22.03], [0.33, 3.72, 22.03], [3.02, 3.11, 23.01], [2.14, 0.33, 23.01], [1.36, 2.21, 24.1], [3.8, 4.99, 24.1], [2.17, 4.06, 25.26], [3.01, 1.27, 25.26], [0.45, 0.87, 26.11], [4.79, 3.58, 25.95], [1.22, 4.58, 27.07], [4.07, 1.93, 26.91], [2.76, 3.08, 28.06], [3.09, 0.43, 28.1], [0.99, 5.4, 29.96], [0.13, 2.42, 28.69], [1.89, 1.61, 29.31], [2.85, 0.14, 50.45], [3.61, 1.45, 49.57], [3.44, 2.91, 50.48], [0.1, 1.01, 49.26], [1.13, 3.92, 49.09], [2.79, 4.21, 49.53], [0.22, 5.13, 48.24], [3.75, 4.52, 48.07], [2.85, 1.81, 48.03], [0.93, 0.05, 46.74], [2.01, 1.43, 46.57], [1.06, 2.85, 46.24], [3.12, 1.0, 45.28], [3.92, 3.86, 44.95], [0.4, 3.36, 44.7], [2.99, 5.17, 44.24], [1.34, 4.66, 43.99], [0.53, 1.96, 43.66], [3.64, 0.1, 42.7], [4.66, 1.48, 42.35], [3.63, 2.85, 42.0], [0.54, 1.0, 41.03], [1.33, 3.86, 40.71], [2.99, 3.36, 40.46], [0.4, 5.17, 39.99], [3.92, 4.66, 39.74], [3.12, 1.96, 39.41], [1.06, 0.1, 38.45], [2.08, 1.48, 38.1], [1.05, 2.85, 37.75], [3.12, 1.0, 36.78], [3.92, 3.86, 36.46], [0.4, 3.36, 36.21], [2.99, 5.16, 35.75], [1.34, 4.66, 35.51], [0.48, 1.97, 35.13], [3.62, 0.1, 34.2], [4.55, 1.54, 33.85], [3.48, 2.89, 33.59], [0.3, 1.15, 32.41], [1.18, 3.97, 32.38], [2.81, 3.44, 32.08], [0.25, 5.2, 31.53], [3.77, 4.68, 31.31], [2.82, 2.01, 31.06]], "relaxed_positions_A": [[3.7, 1.94, 7.12], [4.63, 3.8, 7.59], [0.4, 1.13, 7.65], [3.01, 0.51, 8.73], [2.36, 3.05, 8.61], [3.93, 4.29, 9.44], [1.23, 1.48, 9.49], [4.84, 2.61, 10.38], [0.38, 5.33, 10.33], [3.03, 4.74, 11.25], [2.12, 1.96, 11.31], [1.36, 3.85, 12.39], [3.8, 1.07, 12.39], [2.14, 0.16, 13.48], [3.02, 2.94, 13.48], [0.33, 2.33, 14.46], [4.83, 5.12, 14.46], [1.29, 0.66, 15.32], [3.87, 3.44, 15.32], [2.25, 4.54, 16.18], [2.92, 1.76, 16.18], [0.44, 1.15, 17.15], [4.73, 3.93, 17.15], [3.95, 0.25, 18.25], [1.22, 3.03, 18.25], [4.73, 2.13, 19.34], [0.44, 4.91, 19.34], [2.92, 4.3, 20.32], [2.25, 1.52, 20.32], [3.87, 2.62, 21.18], [1.29, 5.4, 21.18], [4.83, 0.94, 22.03], [0.33, 3.72, 22.03], [3.02, 3.11, 23.01], [2.14, 0.33, 23.01], [1.36, 2.21, 24.1], [3.8, 4.99, 24.1], [2.15, 4.07, 25.26], [3.03, 1.28, 25.26], [0.5, 0.9, 26.16], [4.76, 3.59, 25.97], [1.21, 4.57, 27.07], [4.07, 1.92, 26.92], [2.76, 3.08, 28.08], [3.08, 0.42, 28.1], [0.99, 5.4, 29.97], [0.11, 2.41, 28.72], [1.87, 1.6, 29.29], [2.82, 0.14, 50.43], [3.57, 1.45, 49.54], [3.41, 2.92, 50.45], [0.07, 1.02, 49.23], [1.1, 3.92, 49.07], [2.75, 4.22, 49.5], [0.18, 5.13, 48.22], [3.72, 4.52, 48.04], [2.82, 1.81, 48.01], [0.9, 0.05, 46.71], [1.98, 1.43, 46.54], [1.03, 2.85, 46.21], [3.09, 1.01, 45.26], [3.89, 3.87, 44.93], [0.37, 3.36, 44.68], [2.96, 5.17, 44.21], [1.3, 4.66, 43.96], [0.5, 1.96, 43.63], [3.61, 0.1, 42.67], [4.63, 1.48, 42.32], [3.6, 2.86, 41.97], [0.5, 1.01, 41.01], [1.3, 3.87, 40.68], [2.95, 3.36, 40.43], [0.37, 5.17, 39.96], [3.89, 4.66, 39.71], [3.09, 1.96, 39.39], [1.02, 0.1, 38.42], [2.05, 1.48, 38.07], [1.02, 2.86, 37.72], [3.09, 1.01, 36.76], [3.89, 3.87, 36.43], [0.37, 3.36, 36.18], [2.96, 5.16, 35.72], [1.3, 4.67, 35.49], [0.46, 1.97, 35.12], [3.6, 0.1, 34.18], [4.54, 1.54, 33.83], [3.47, 2.9, 33.58], [0.31, 1.13, 32.41], [1.16, 3.95, 32.38], [2.79, 3.43, 32.06], [0.24, 5.18, 31.53], [3.75, 4.68, 31.31], [2.82, 2.0, 31.04]], "largest_force_eV_per_A": 0.049}, "notes_on_the_results": {"warnings": ["BiO₂'s bare levels, and so the dipole, are those of its partly filled plane, and may be far from a real surface's. So may the line-up, where the crystals hardly bond.", "The joined cell has rearranged, moving an atom of O in BiO₂ by 1.3 Å, and another search could end elsewhere.", "The crystals have begun to react or mix, and the values include that. These atoms have lost at least half of their shortest bonds to their own crystal, and are bonded to the other: 1 O of BiO₂ (from Bi to Ge).", "Alone, the slab of GeO₂ has rearranged, moving an atom of O by 2.1 Å. Its bare levels are that slab's, and the work is measured against it."]}, "run_times": ["structure search with the learned potential PET-MAD and D3 (93 atoms): 372 s on 16 vCPUs (AMD EPYC).", "r²SCAN+rVV10 potentials and edges of a bulk crystal in our DFT code, 2 runs (9 to 12 atoms): 4 to 20 s each on 16 vCPUs (AMD EPYC).", "HSE06 band edges of a bulk crystal in our DFT code, 2 runs (9 to 12 atoms): 9 to 13 s each on 16 vCPUs (AMD EPYC).", "r²SCAN+rVV10 relaxation of a slab in our DFT code, 5 runs (45 to 93 atoms): 35 to 312 s each on 16 vCPUs (AMD EPYC, Intel Xeon).", "r²SCAN+rVV10 single point of a slab in our DFT code, 5 runs (45 to 93 atoms): 15 to 148 s each on 16 vCPUs (AMD EPYC, Intel Xeon)."]}